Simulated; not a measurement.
{"formula": "Ba4RhRe2O12", "space_group": "R3m", "property": "magnetic ground state among collinear orders", "method": {"name": "r²SCAN", "program": "dft", "known_error": "On oxides and halides that come out as metals without a U in our tests, it told rightly whether a magnet has a net moment or is an antiferromagnet in 25 of 44, and gave moments to 32 of 38 that have no magnetic order. Its competing phases and elements may have used any of our builds. Put on one zero, their energies agreed within 0.13 meV per atom in nine of ten, but about one magnetic run in fifty ended in another state."}, "notes": ["The moments are spins alone, and a site's is that within a sphere whose radius is about 0.4 of its atom's shortest bond. That holds only a third to three quarters of a 4d or 5d ion's spin.", "A label such as Re1 counts that element's sites, in the structure's order.", "The values with spin–orbit coupling rest on a further run, with no atom moved and the spins started along c. All the others leave it out.", "The polarisation is averaged over about 0.1 eV.", "Without a U, r²SCAN can turn an insulating oxide or halide with moments into a metal.", "The magnetic orders were compared without spin–orbit coupling, which is strong on Re, and can change which is lowest.", "r²SCAN can give a metal moments that are too large, or that the real one lacks, and can choose the wrong order."], "caution": "Some of these results are doubtful; see the notes after them.", "values": {"magnetic_order": "ferromagnetic", "kind_of_order_is_decided_in_this_method": false, "net_moment_μB_per_formula_unit": 1.0, "magnetisation_T": 0.043, "site_moments_μB": {"Re1": 0.05, "Re2": 0.33, "O2": 0.04}, "spin_polarisation_at_fermi_level_percent": 99, "whole_band_gap_of_the_insulating_spin_eV": 1.68, "with_spin_orbit": {"sizes_of_spin_moments_μB": {"Re": {"from": 0.04, "to": 0.31}}, "net_spin_moment_μB_per_formula_unit": 0.93}, "without_it_on_the_same_k_points": {"sizes_of_spin_moments_μB": {"Re": {"from": 0.05, "to": 0.33}}, "net_spin_moment_μB_per_formula_unit": 1.0}, "list_of_orders": [{"order": "parallel spins", "energy_meV_per_magnetic_atom": 0}, {"order": "spins opposed in none of the Re2–Re2 pairs at 5.77 Å and all at 10.00 Å", "energy_meV_per_magnetic_atom": 2.6}, {"order": "spins opposed in 1/3 of the Re2–Re2 pairs at 5.77 Å and 1/6 at 10.00 Å", "energy_meV_per_magnetic_atom": 15.9}, {"order": "spins opposed in 2/3 of the Re2–Re2 pairs at 5.77 Å and 1/3 at 10.00 Å", "energy_meV_per_magnetic_atom": 32}]}, "structure": {"cell": {"a": 5.774, "c": 28.272}, "sites": [["Ba", "3a", 0, 0, 0], ["Ba", "3a", 0, 0, 0.1583], ["Ba", "3a", 0, 0, 0.4095], ["Ba", "3a", 0, 0, 0.5733], ["Rh", "3a", 0, 0, 0.8722], ["Re", "3a", 0, 0, 0.2853], ["Re", "3a", 0, 0, 0.7761], ["O", "9b", 0.1517, 0.8483, 0.3207], ["O", "9b", 0.1602, 0.8398, 0.7453], ["O", "9b", 0.1752, 0.8248, 0.911], ["O", "9b", 0.1828, 0.8172, 0.4916]], "relaxed_in": "r²SCAN", "starting_structure": "a guess, made by putting other elements into another crystal's structure, and relaxing or resizing it with learned potentials"}, "ground_state": {"method": "r²SCAN", "program": "dft", "energy_above_hull_meV_per_atom": 0}, "notes_on_the_results": {"notes": ["By their coarse meshes of k-points, the list's energies can be several meV off.", "The magnetic order is undecided, since the lowest states are too close to rank with confidence. One of them has opposed spins and no net moment, and the values are for another.", "This is the lowest state found from 13 collinear starts. The list's distances and energies, per magnetic atom, are from rougher runs with fewer k-points, on the structure relaxed from parallel spins. With the two compared states relaxed and with the full k-points, the best other state (spins opposed in 2/3 of the pairs at 5.77 Å and 1/3 at 10.00 Å) lies 0.5 meV per magnetic atom higher. The list leaves out further states, from +32 up. The atoms that count as magnetic here are half of the Re.", "The Re ions lie on a symmetry axis and, by a rough count from the net moment, may have their d level partly filled. Uniform strains that split it led to no clearly lower state, but no run started from a Jahn–Teller distortion that alternates from ion to ion. So r²SCAN could have missed a gap that needs such a distortion, or an order of the orbitals or charges.", "The ground state's Fermi level lies about 0.2 eV above a gap of about 1.3 eV, with 1 electron between them for every 19 atoms. It is a half-metal, with its gap in the minority spin."]}}